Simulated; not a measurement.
{"material": "I4/mmm ZrH₂(101) on I4/mmm Nd₂O₂Te(101)", "family": "metals on semiconductors and insulators", "design": {"substrate": "Nd2O2Te", "film": "ZrH2", "fit": 1}, "method": "One abrupt interface between two stoichiometric slabs in vacuum, at 0 K, with the film strained to the substrate. Indices are on the axes of each space group's standard setting. Each crystal was relaxed beforehand in r²SCAN+rVV10 in VASP. The learned potential PET-MAD ranked its faces and endings, and with D3 chose the arrangement, and but for magnetic metals and some other magnets set the film's thinning and inner displacements and each slab's far face, which DFT holds as they are. r²SCAN+rVV10 in our DFT code (PAW, 480 eV, dipole correction) relaxed up to 6 Å on each side of the interface, and the same atoms of each slab alone, for up to three pairs of endings. The values are those of the pair with the highest work of separation less the cost of its two cuts, which is the potential's less what the bare slabs gain in DFT. Band edges are those of the unstrained bulk crystals in HSE06, plus any spin–orbit shift from r²SCAN in VASP, lined up by the atoms' potentials in each slab's middle, and followed to the interface along any field there.", "check_against_measurements": {"summary": "The barriers were compared with published measurements on 249 pairs, whatever face was measured and with a pair's two barriers related by its measured gap, and were 0.45 eV off for electrons and 0.53 for holes (root mean square), with the largest misses on wide gaps. Their differences between two substrates under one metal beat predicting none, though for electrons only narrowly without the gaps of over 5 eV, but those between two metals on one substrate didn't: they were 0.44 eV off against 0.38, though 70% of those measured at 0.2 eV or more had the right sign. The works were compared with those of 62 pairs, mostly from liquid drops on ceramics or glass and then raised by 28% (the median by which the solid metals' calculated surface energies exceed their liquids' measured surface tensions), and were 0.76 J/m² too high on average, most of all on nitrides, SiC and diamond, and their differences were worse than predicting none (1.04 against 0.54 J/m²). The dipole is unchecked. Where two metals' barriers were calculated to differ by 0.65 eV or more, the measured difference was typically a third of that, so a ranking of metals is the calculation's, and may not hold in real contacts. The 25 electron barriers that were calculated at 0.6 eV or less, with 1.5 eV or more for holes, were 0.5 eV too low on average. About a fifth of the library was added after this comparison: most of its magnets, ordered alloys and semimetals, every crystal of over 24 atoms, and those with Pr, Nd or a noble gas. Eleven electron barriers with those metals, seven of them Cr's, were then 0.77 eV off, or 0.43 without Cr on BN, which was 2.2 eV too low. Three more were stopped unfinished.", "properties": {"electron barrier": {"bar": "missed, with an error in a change of substrate of 0.63 eV, against a bar of 0.40 and 1.31 for predicting no change", "least_change_taken_as_resolved": "0.65 eV"}, "hole barrier": {"bar": "missed, with an error in a change of substrate of 0.80 eV, against a bar of 0.40 and 1.71 for predicting no change", "least_change_taken_as_resolved": "0.8 eV"}}, "failed": {"a barrier's change between two metals on one substrate": "an error of 0.44 eV, against a bar of 0.40 and 0.38 for predicting no change", "work of separation": "an error in a change of 1.04 J/m², against a bar of 0.45 and 0.54 for predicting no change"}}, "known_limit": "Against measurements of liquid metals on crystals with a gap, this method's works of separation did worse than predicting no change. They are those of ideal, clean faces, and can be many times the measured ones, above all on diamond, SiC and nitrides.", "warnings": ["The 4f electrons of Nd are held in the core, as for a trivalent atom, by pslibrary's PAW files with an added f projector that was set by agreement with VASP.", "In real Nd₂O₂Te, 4f levels can lie inside this gap, which may then be narrower, and neither code has them.", "Nothing tests how far the two crystals would react in time, or whether this interface could be grown. Other faces, endings or oxygen contents can give very different values."], "substrate": {"formula": "Nd2O2Te", "space_group": "I4/mmm", "lattice_lengths_A": [4.046, 4.046, 12.863], "face": "(101)", "cells_in_the_ending": 1, "outer_planes_before_relaxing": "Nd, O at 0.3 Å, Te at 1.3 Å, O at 2.3 Å", "on_the_relaxed_bare_face": "each element's outermost atom lies at a depth of 0.0 Å for Nd, 0.0 Å for O and 1.1 Å for Te", "hse06_gap_eV": 2.17, "r2scan_rvv10_gap_without_spin_orbit_coupling_eV": 1.97, "spin_orbit_coupling_included": true, "bare_ionisation_energy_eV": 3.16, "bare_electron_affinity_eV": 0.99}, "film": {"formula": "ZrH2", "space_group": "I4/mmm", "lattice_lengths_A": [3.508, 3.508, 4.443], "face": "(101)", "cells_in_the_ending": 1, "outer_planes_before_relaxing": "H, Zr at 0.7 Å, H at 1.4 Å, H at 2.8 Å", "on_the_relaxed_bare_face": "each element's outermost atom lies at a depth of 0.0 Å for H and 0.8 Å for Zr", "note": "The lattice lengths are the unstrained crystal's, and the bare levels the strained film's.", "bare_work_function_eV": 3.71}, "fit": "8 cells of ZrH₂(101) on 3 of Nd₂O₂Te(101), with [010] along [1-1-1], in 81.8 Å² and 171 atoms; the film is strained by +2.7% and +0.3% in the plane and −1.1% along its normal", "values": {"electron_barrier_eV": 0.66, "hole_barrier_eV": 1.51, "work_of_separation_J_per_m2": 0.84, "shortest_distance_across_A": 2.09, "interface_dipole_eV": 2.06}, "standard_errors": {}, "definitions": {"electron_barrier_eV": "The substrate's conduction edge less the Fermi level.", "hole_barrier_eV": "The Fermi level less the substrate's valence edge.", "work_of_separation_J_per_m2": "The energy to part the interface into two relaxed slabs, with the film still strained.", "shortest_distance_across_A": "The shortest distance between an atom of the substrate and one of the film.", "interface_dipole_eV": "How far joining raises the film's levels against the substrate's, from where a common vacuum level puts them."}, "search": ["the learned potential PET-MAD, with D3's dispersion, relaxed 32 placings, and has a work of separation of 0.76 J/m² for this one", "Nd₂O₂Te ends, before relaxing and in one cell of its face, in Nd, O at 0.3 Å, Te at 1.3 Å, O at 2.3 Å", "ZrH₂ ends, before relaxing and in one cell of its face, in H, Zr at 0.7 Å, H at 1.4 Å, H at 2.8 Å", "the potential has no spin, and was given La in place of Nd"], "other_endings": [], "bonding": "shortest distance across 2.09 Å (Zr–O, the film's atom first); contacts within 1.17 times their covalent radii and 0.7 Å of both atoms' shortest: Zr–O 2.4 per nm² at 2.09–2.11 Å, H–Nd 3.7 per nm² at 2.31–2.50 Å", "structure": {"cell_A": [[2.023, 6.742, 0.0], [-12.137, 0.0, 0.0], [0.0, 0.0, 43.2]], "symbols": "Nd O Te O Nd Nd O Te O Nd Nd O Te O Nd Nd O Te O Nd Nd O Te O Nd Nd O Te O Nd Nd O Te O Nd Nd O Te O Nd Nd O Te O Nd Nd O Te O Nd Nd O Te O Nd Nd O Te O Nd Nd O Te O Nd Nd O Te O Nd Nd O Te O Nd H Zr H H Zr H H Zr H H Zr H H Zr H H Zr H H Zr H H Zr H H Zr H H Zr H H Zr H H Zr H H Zr H H Zr H H Zr H H Zr H H Zr H H Zr H H Zr H H Zr H H Zr H H Zr H H Zr H H Zr H H Zr H H Zr H H Zr H H Zr H H Zr H H Zr H H Zr H H Zr H", "substrate_atoms": 75, "positions_from_the_learned_potential_A": [[-8.09, 0.42, 6.6], [-6.07, 1.44, 6.74], [-8.09, 4.73, 7.69], [-8.09, 1.11, 8.73], [-6.07, 2.29, 9.0], [-6.07, 6.12, 10.37], [-6.07, 0.57, 10.68], [-8.09, 3.64, 11.69], [-6.07, 6.71, 12.66], [-6.07, 1.08, 13.01], [-6.07, 4.99, 14.24], [-8.09, 6.1, 14.59], [-8.09, 2.43, 15.55], [-6.07, 5.5, 16.52], [-8.09, 6.61, 16.87], [-6.07, 3.78, 18.1], [-8.09, 4.89, 18.45], [-8.09, 1.21, 19.41], [-6.05, 4.29, 20.42], [-8.08, 5.47, 20.75], [-6.05, 2.49, 21.94], [-7.96, 3.72, 22.41], [-8.09, 0.19, 23.44], [-5.98, 3.43, 25.12], [-8.11, 4.49, 24.56], [-4.05, 0.42, 6.6], [-2.02, 1.44, 6.74], [-4.05, 4.73, 7.69], [-4.04, 1.11, 8.73], [-2.02, 2.29, 9.0], [-2.02, 6.12, 10.37], [-2.02, 0.57, 10.68], [-4.05, 3.64, 11.69], [-2.02, 6.71, 12.66], [-2.02, 1.08, 13.01], [-2.02, 4.99, 14.24], [-4.05, 6.1, 14.59], [-4.05, 2.43, 15.55], [-2.02, 5.5, 16.52], [-4.05, 6.61, 16.87], [-2.02, 3.78, 18.1], [-4.05, 4.89, 18.45], [-4.05, 1.21, 19.41], [-2.03, 4.29, 20.42], [-4.05, 5.47, 20.72], [-2.03, 2.49, 21.9], [-4.03, 3.68, 22.37], [-3.98, 0.22, 23.43], [-2.14, 3.84, 25.25], [-4.1, 4.66, 24.45], [0.0, 0.42, 6.6], [-10.11, 1.44, 6.74], [0.0, 4.73, 7.69], [0.0, 1.11, 8.73], [-10.11, 2.29, 9.0], [-10.11, 6.12, 10.37], [-10.11, 0.57, 10.68], [0.0, 3.64, 11.69], [-10.11, 6.71, 12.66], [-10.11, 1.08, 13.01], [-10.11, 4.99, 14.24], [0.0, 6.1, 14.59], [0.0, 2.43, 15.55], [-10.11, 5.5, 16.52], [-0.0, 6.61, 16.87], [-10.11, 3.78, 18.1], [0.0, 4.89, 18.45], [0.0, 1.21, 19.41], [-10.11, 4.31, 20.49], [-0.0, 5.46, 20.76], [-10.12, 2.57, 22.14], [-0.13, 3.73, 22.44], [-0.03, 0.24, 23.53], [-10.09, 3.47, 24.26], [0.02, 4.53, 24.58], [-5.5, 4.76, 36.6], [-7.36, 5.33, 35.77], [-3.72, 4.22, 35.16], [-7.6, 5.4, 33.76], [-3.96, 4.3, 33.03], [-5.86, 4.88, 32.38], [-4.12, 4.36, 30.96], [-6.0, 4.92, 30.32], [-7.92, 5.52, 29.75], [-6.14, 5.0, 28.19], [-5.84, 3.11, 27.15], [-4.31, 4.59, 26.84], [-9.79, 0.54, 36.6], [-11.66, 1.11, 35.77], [-8.01, 0.01, 35.16], [0.23, 1.19, 33.76], [-8.25, 0.08, 33.03], [-10.16, 0.66, 32.38], [-8.41, 0.15, 30.98], [-10.33, 0.75, 30.38], [-0.1, 1.32, 29.62], [-10.48, 0.87, 28.31], [-8.08, 5.69, 27.79], [-8.74, 0.3, 26.91], [-2.21, 5.6, 36.6], [-4.07, 6.17, 35.77], [-0.43, 5.07, 35.16], [-4.32, 6.24, 33.76], [-0.67, 5.14, 33.03], [-2.57, 5.72, 32.38], [-0.86, 5.21, 30.99], [-2.73, 5.77, 30.3], [-4.63, 6.36, 29.61], [-2.84, 5.81, 28.17], [-2.38, 3.85, 27.32], [-0.88, 5.36, 26.87], [-6.51, 1.39, 36.6], [-8.37, 1.96, 35.77], [-4.73, 0.85, 35.16], [-8.62, 2.03, 33.76], [-4.97, 0.93, 33.03], [-6.87, 1.5, 32.38], [-5.13, 0.99, 30.97], [-7.02, 1.58, 30.3], [-8.93, 2.17, 29.64], [-7.18, 1.74, 28.15], [-4.79, 6.53, 27.6], [-5.37, 1.03, 26.76], [-8.78, 3.92, 36.6], [-10.65, 4.49, 35.77], [-7.0, 3.38, 35.16], [1.25, 4.56, 33.76], [-7.24, 3.46, 33.03], [-9.15, 4.03, 32.38], [-7.4, 3.51, 30.98], [-9.32, 4.09, 30.4], [0.91, 4.68, 29.77], [-9.43, 4.18, 28.35], [-9.15, 2.26, 27.62], [-7.84, 3.76, 26.89], [1.08, 6.44, 36.6], [-2.81, 0.27, 35.77], [-9.28, 5.91, 35.16], [-3.05, 0.34, 33.76], [-9.52, 5.98, 33.03], [0.71, 6.56, 32.38], [-9.7, 6.06, 31.0], [0.53, 6.65, 30.37], [-3.38, 0.47, 29.58], [0.42, 6.73, 28.28], [0.82, 4.77, 27.82], [-9.91, 6.09, 26.93], [-3.22, 2.23, 36.6], [-5.09, 2.8, 35.77], [-1.44, 1.69, 35.16], [-5.33, 2.87, 33.76], [-1.68, 1.77, 33.03], [-3.58, 2.35, 32.38], [-1.9, 1.85, 30.98], [-3.79, 2.43, 30.24], [-5.66, 3.02, 29.52], [-3.91, 2.53, 28.05], [-3.5, 0.53, 27.54], [-2.04, 1.8, 26.83], [0.07, 3.07, 36.6], [-1.8, 3.64, 35.77], [-10.29, 2.54, 35.16], [-2.04, 3.71, 33.76], [-10.53, 2.61, 33.03], [-0.3, 3.19, 32.38], [-10.73, 2.69, 31.0], [-0.52, 3.26, 30.34], [-2.38, 3.83, 29.56], [-0.59, 3.29, 28.24], [-0.2, 1.34, 27.57], [-11.0, 2.87, 26.9]], "relaxed_positions_A": [[-8.09, 0.42, 6.6], [-6.07, 1.44, 6.74], [-8.09, 4.73, 7.69], [-8.09, 1.11, 8.73], [-6.07, 2.29, 9.0], [-6.07, 6.12, 10.37], [-6.07, 0.57, 10.68], [-8.09, 3.64, 11.69], [-6.07, 6.71, 12.66], [-6.07, 1.08, 13.01], [-6.07, 4.99, 14.24], [-8.09, 6.1, 14.59], [-8.09, 2.43, 15.55], [-6.07, 5.5, 16.52], [-8.09, 6.61, 16.87], [-6.07, 3.78, 18.1], [-8.09, 4.89, 18.45], [-8.09, 1.21, 19.41], [-6.06, 4.24, 20.4], [-8.09, 5.41, 20.72], [-6.05, 2.57, 22.03], [-8.0, 3.71, 22.37], [-8.12, 0.14, 23.16], [-6.02, 3.42, 24.84], [-8.13, 4.57, 24.48], [-4.05, 0.42, 6.6], [-2.02, 1.44, 6.74], [-4.05, 4.73, 7.69], [-4.04, 1.11, 8.73], [-2.02, 2.29, 9.0], [-2.02, 6.12, 10.37], [-2.02, 0.57, 10.68], [-4.05, 3.64, 11.69], [-2.02, 6.71, 12.66], [-2.02, 1.08, 13.01], [-2.02, 4.99, 14.24], [-4.05, 6.1, 14.59], [-4.05, 2.43, 15.55], [-2.02, 5.5, 16.52], [-4.05, 6.61, 16.87], [-2.02, 3.78, 18.1], [-4.05, 4.89, 18.45], [-4.05, 1.21, 19.41], [-2.04, 4.26, 20.37], [-4.06, 5.42, 20.7], [-2.05, 2.53, 21.9], [-4.03, 3.69, 22.35], [-4.01, 0.16, 23.2], [-2.15, 3.84, 25.04], [-4.12, 4.73, 24.39], [0.0, 0.42, 6.6], [-10.11, 1.44, 6.74], [0.0, 4.73, 7.69], [0.0, 1.11, 8.73], [-10.11, 2.29, 9.0], [-10.11, 6.12, 10.37], [-10.11, 0.57, 10.68], [0.0, 3.64, 11.69], [-10.11, 6.71, 12.66], [-10.11, 1.08, 13.01], [-10.11, 4.99, 14.24], [0.0, 6.1, 14.59], [0.0, 2.43, 15.55], [-10.11, 5.5, 16.52], [0.0, 6.61, 16.87], [-10.11, 3.78, 18.1], [0.0, 4.89, 18.45], [0.0, 1.21, 19.41], [-10.12, 4.26, 20.44], [-0.01, 5.39, 20.72], [-10.13, 2.63, 22.17], [-0.13, 3.7, 22.37], [-0.03, 0.16, 23.23], [-10.11, 3.52, 24.25], [0.0, 4.58, 24.48], [-5.25, 4.71, 36.41], [-7.12, 5.28, 35.59], [-3.47, 4.17, 34.97], [-7.36, 5.35, 33.57], [-3.71, 4.24, 32.85], [-5.62, 4.82, 32.2], [-3.99, 4.34, 30.77], [-5.9, 4.9, 30.15], [-7.82, 5.49, 29.6], [-6.17, 4.96, 28.04], [-5.88, 3.1, 26.91], [-4.33, 4.55, 26.68], [-9.55, 0.49, 36.41], [-11.42, 1.06, 35.59], [-7.77, -0.04, 34.97], [0.48, 1.13, 33.57], [-8.01, 0.03, 32.85], [-9.91, 0.61, 32.2], [-8.26, 0.13, 30.81], [-10.21, 0.73, 30.21], [-0.02, 1.3, 29.48], [-10.47, 0.85, 28.13], [-8.11, 5.66, 27.65], [-8.77, 0.29, 26.76], [-1.96, 5.55, 36.41], [-3.83, 6.12, 35.59], [-0.18, 5.01, 34.97], [-4.07, 6.19, 33.57], [-0.42, 5.09, 32.85], [-2.33, 5.66, 32.2], [-0.73, 5.19, 30.81], [-2.61, 5.74, 30.09], [-4.54, 6.33, 29.47], [-2.88, 5.78, 27.97], [-2.37, 3.81, 27.12], [-0.91, 5.38, 26.66], [-6.26, 1.33, 36.41], [-8.13, 1.9, 35.59], [-4.48, 0.8, 34.97], [-8.37, 1.98, 33.57], [-4.72, 0.87, 32.85], [-6.63, 1.45, 32.2], [-4.99, 0.95, 30.79], [-6.88, 1.56, 30.11], [-8.83, 2.16, 29.49], [-7.15, 1.74, 27.98], [-4.87, 6.5, 27.49], [-5.44, 1.0, 26.56], [-8.54, 3.86, 36.41], [-10.4, 4.43, 35.59], [-6.76, 3.33, 34.97], [1.49, 4.5, 33.57], [-7.0, 3.4, 32.85], [-8.9, 3.98, 32.2], [-7.28, 3.49, 30.79], [-9.23, 4.08, 30.24], [1.0, 4.65, 29.62], [-9.45, 4.17, 28.18], [-9.13, 2.24, 27.49], [-7.86, 3.74, 26.7], [1.32, 6.39, 36.41], [-2.57, 0.22, 35.59], [-9.03, 5.86, 34.97], [-2.81, 0.29, 33.57], [-9.27, 5.93, 32.85], [0.96, 6.51, 32.2], [-9.58, 6.04, 30.83], [0.63, 6.62, 30.19], [-3.31, 0.47, 29.43], [0.39, 6.72, 28.11], [0.77, 4.75, 27.65], [-9.94, 6.08, 26.73], [-2.98, 2.18, 36.41], [-4.84, 2.75, 35.59], [-1.2, 1.64, 34.97], [-5.08, 2.82, 33.57], [-1.44, 1.72, 32.85], [-3.34, 2.29, 32.2], [-1.77, 1.81, 30.8], [-3.67, 2.41, 30.09], [-5.56, 3.0, 29.36], [-3.91, 2.52, 27.89], [-3.58, 0.54, 27.42], [-2.07, 1.76, 26.63], [0.31, 3.02, 36.41], [-1.55, 3.59, 35.59], [-10.05, 2.48, 34.97], [-1.8, 3.66, 33.57], [-10.29, 2.56, 32.85], [-0.05, 3.14, 32.2], [-10.61, 2.66, 30.82], [-0.42, 3.24, 30.19], [-2.3, 3.81, 29.39], [-0.6, 3.27, 28.1], [-0.22, 1.34, 27.45], [-10.99, 2.83, 26.79]], "largest_force_eV_per_A": 0.069}, "run_times": ["structure search with the learned potential PET-MAD and D3 (171 atoms): 464 s on 16 vCPUs (AMD EPYC).", "r²SCAN+rVV10 potentials and edges of a bulk crystal in our DFT code (5 atoms): 9 s on 16 vCPUs (Intel Xeon).", "HSE06 band edges of a bulk crystal in our DFT code (5 atoms): 28 s on 16 vCPUs (AMD EPYC).", "r²SCAN+rVV10 relaxation of a slab in our DFT code, 3 runs (75 to 171 atoms): 167 to 787 s each on 16 vCPUs (Intel Xeon).", "r²SCAN+rVV10 single point of a slab in our DFT code (171 atoms): 378 s on 60 vCPUs (Intel Xeon).", "r²SCAN+rVV10 single point of a slab in our DFT code, 2 runs (75 to 96 atoms): 111 to 169 s each on 16 vCPUs (Intel Xeon)."]}